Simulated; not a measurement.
{"formula": "MgCm2IrO6", "space_group": "P2_1/c", "property": "plasma frequency and Fermi velocity", "method": {"name": "r²SCAN", "program": "The DFT code and BoltzTraP2 26.3.1", "known_error": "In our tests on 28 metals, its plasma frequencies missed the measured ones by 13% in the median and were mostly too high, most of all in the magnets Fe and FeSn, at 1.7 and 2.6 times the measured."}, "notes": ["BoltzTraP2 interpolated the bands from 649 irreducible k-points. The sums over the Fermi surface are at 300 K, without spin–orbit coupling. The plasma frequency is Drude's, unscreened. All electrons are taken to have one mean free path λ, which isn't calculated. Correlations that make electrons heavier are left out.", "In reality an actinide's 5f bands are much changed by spin–orbit coupling and by correlation, which are left out, so these figures are only a rough guide wherever those bands reach the Fermi level.", "These are the figures of the magnetic order that is given, and can change much with that order.", "The remaining notes are on the crystal's structure and ground state.", "Nearly all the compounds of Cm from which the hull is built are copies of like elements' compounds, so a missing competing phase is likelier than usual.", "Without a U, r²SCAN can turn an insulating oxide or halide with moments into a metal.", "The magnetic orders were compared without spin–orbit coupling, which is strong on Ir, and can change which is lowest.", "r²SCAN can give a metal moments that are too large, or that the real one lacks, and can choose the wrong order."], "caution": "Some of these results are doubtful; see the notes after them.", "values": {"plasma_frequency_eV": 0.36, "rms_fermi_velocity_1e5_m_per_s": 0.81, "resistivity_times_mean_free_path_1e-16_ohm_m2": 345, "lowest_plasma_frequency_eV": 0.26, "highest_plasma_frequency_eV": 0.47, "resistivity_times_mean_free_path_along_best_axis_1e-16_ohm_m2": 226, "resistivity_times_mean_free_path_along_worst_axis_1e-16_ohm_m2": 534, "spin_polarisation_of_current_percent": 100}, "structure": {"cell": {"a": 5.418, "b": 5.728, "c": 9.456, "beta": 125.07}, "sites": [["Mg", "2a", 0, 0, 0], ["Cm", "4e", 0.2675, 0.065, 0.7481], ["Ir", "2d", 0.5, 0, 0.5], ["O", "4e", 0.1511, 0.0303, 0.2527], ["O", "4e", 0.2492, 0.7019, 0.0535], ["O", "4e", 0.3637, 0.2047, 0.0526]], "relaxed_in": "r²SCAN", "starting_structure": "a guess, made by putting other elements into another crystal's structure, with its cell estimated from like compounds, by learned potentials and a fit to DFT's volumes"}, "ground_state": {"method": "r²SCAN", "program": "dft", "energy_above_hull_meV_per_atom": 3, "magnetic_order": "ferrimagnetic", "kind_of_order_is_decided_in_this_method": false}, "notes_on_the_results": {"notes": ["The plasma frequency is 0.47 eV at 14° from the normal to the ab plane, 0.31 along b and 0.26 at 14° from a, with a root mean square of 0.36.", "The resistivity times λ is 226 × 10⁻¹⁶ Ω m² at 16° from the normal to the ab plane, 416 along b and 534 at 16° from a, with a harmonic mean of 345.", "The mean plasma frequency is 0.36 eV for the majority spin and 0.00 eV for the minority spin, which add in squares. In these sums the two spins have 0.09 and 0.00 states per eV and atom. With one relaxation time, the current's spin polarisation is 100%, in favour of the majority spin.", "In this method it has few carriers, whose number rests on a slight overlap of the bands, so these figures are only rough.", "The remaining notes are on the crystal's structure and ground state.", "The magnetic order is undecided, since the lowest states are too close to rank with confidence.", "The gap depends on the order: in r²SCAN and on the same k-points, another state, with opposed spins and no net moment, has a gap of 0.21 eV.", "Spin–orbit coupling takes the ground state's density of states at the Fermi level from 0.15 to 0.18 per eV per atom."]}, "run_times": {"this_property": ["r²SCAN single point with band energies, 6 runs (20 atoms, 420 k-points, spin-polarised): from 2.4 min (bands at 324 k-points) to 5.3 min (bands at 320 k-points) on 16 vCPUs, summing to 22 min.", "BoltzTraP2, band interpolation and Boltzmann transport, 3 runs (20 atoms, 8 bands): from 2 s (95 irreducible k-points) to 4 s (649 irreducible k-points) on 4 vCPUs (AMD EPYC), summing to 8 s.", "Together these used 5.9 vCPU-hours."]}}